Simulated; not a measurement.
{"material": "Pm-3n Mo₃Ga(100) on Cmcm Ca₃VN₃(100)", "family": "metals on semiconductors and insulators", "design": {"substrate": "Ca3VN3", "film": "Mo3Ga", "fit": 1}, "method": "One abrupt interface between two stoichiometric slabs in vacuum, at 0 K, with the film strained to the substrate. Indices are on the axes of each space group's standard setting. Each crystal was relaxed beforehand in r²SCAN+rVV10 in VASP. The learned potential PET-MAD ranked its faces and endings, and with D3 chose the arrangement, and but for magnetic metals and some other magnets set the film's thinning and inner displacements and each slab's far face, which DFT holds as they are. r²SCAN+rVV10 in our DFT code (PAW, 480 eV, dipole correction) relaxed up to 6 Å on each side of the interface, and the same atoms of each slab alone, for up to three pairs of endings. The values are those of the pair with the highest work of separation less the cost of its two cuts, which is the potential's less what the bare slabs gain in DFT. Band edges are those of the unstrained bulk crystals in HSE06, plus any spin–orbit shift from r²SCAN in VASP, lined up by the atoms' potentials in each slab's middle, and followed to the interface along any field there.", "check_against_measurements": {"summary": "The barriers were compared with published measurements on 249 pairs, whatever face was measured and with a pair's two barriers related by its measured gap, and were 0.45 eV off for electrons and 0.53 for holes (root mean square), with the largest misses on wide gaps. Their differences between two substrates under one metal beat predicting none, though for electrons only narrowly without the gaps of over 5 eV, but those between two metals on one substrate didn't: they were 0.44 eV off against 0.38, though 70% of those measured at 0.2 eV or more had the right sign. The works were compared with those of 62 pairs, mostly from liquid drops on ceramics or glass and then raised by 28% (the median by which the solid metals' calculated surface energies exceed their liquids' measured surface tensions), and were 0.76 J/m² too high on average, most of all on nitrides, SiC and diamond, and their differences were worse than predicting none (1.04 against 0.54 J/m²). The dipole is unchecked. Where two metals' barriers were calculated to differ by 0.65 eV or more, the measured difference was typically a third of that, so a ranking of metals is the calculation's, and may not hold in real contacts. The 25 electron barriers that were calculated at 0.6 eV or less, with 1.5 eV or more for holes, were 0.5 eV too low on average. About a fifth of the library was added after this comparison: most of its magnets, ordered alloys and semimetals, every crystal of over 24 atoms, and those with Pr, Nd or a noble gas. Eleven electron barriers with those metals, seven of them Cr's, were then 0.77 eV off, or 0.43 without Cr on BN, which was 2.2 eV too low. Three more were stopped unfinished.", "properties": {"electron barrier": {"bar": "missed, with an error in a change of substrate of 0.63 eV, against a bar of 0.40 and 1.31 for predicting no change", "least_change_taken_as_resolved": "0.65 eV"}, "hole barrier": {"bar": "missed, with an error in a change of substrate of 0.80 eV, against a bar of 0.40 and 1.71 for predicting no change", "least_change_taken_as_resolved": "0.8 eV"}}, "failed": {"a barrier's change between two metals on one substrate": "an error of 0.44 eV, against a bar of 0.40 and 0.38 for predicting no change", "work of separation": "an error in a change of 1.04 J/m², against a bar of 0.45 and 0.54 for predicting no change"}}, "known_limit": "Against measurements of liquid metals on crystals with a gap, this method's works of separation did worse than predicting no change. They are those of ideal, clean faces, and can be many times the measured ones, above all on diamond, SiC and nitrides.", "warnings": ["Nothing tests how far the two crystals would react in time, or whether this interface could be grown. Other faces, endings or oxygen contents can give very different values."], "substrate": {"formula": "Ca3VN3", "space_group": "Cmcm", "lattice_lengths_A": [8.495, 10.317, 5.046], "face": "(100)", "cells_in_the_ending": 1, "outer_planes_before_relaxing": "Ca₂N₂, Ca₂V₂N₂ at 1.8 Å", "on_the_relaxed_bare_face": "each element's outermost atom lies at a depth of 0.0 Å for Ca, 0.3 Å for N and 1.8 Å for V", "hse06_gap_eV": 1.91, "r2scan_rvv10_gap_without_spin_orbit_coupling_eV": 1.05, "spin_orbit_coupling_included": false, "bare_ionisation_energy_eV": 2.71, "bare_electron_affinity_eV": 0.81}, "film": {"formula": "Mo3Ga", "space_group": "Pm-3n", "lattice_lengths_A": [4.935, 4.935, 4.935], "face": "(100)", "cells_in_the_ending": 1, "outer_planes_before_relaxing": "Mo, Mo₂Ga at 1.2 Å, Mo at 2.5 Å", "on_the_relaxed_bare_face": "each element's outermost atom lies at a depth of 0.0 Å for Mo and 1.0 Å for Ga", "note": "The lattice lengths are the unstrained crystal's, and the bare levels the strained film's.", "bare_work_function_eV": 3.99}, "fit": "2 cells of Mo₃Ga(100) on 1 of Ca₃VN₃(100), with [010] along [001], in 52.1 Å² and 124 atoms; the film is strained by +4.5% and +2.2% in the plane and −1.4% along its normal", "values": {"electron_barrier_eV": 1.05, "hole_barrier_eV": 0.86, "work_of_separation_J_per_m2": 1.84, "shortest_distance_across_A": 1.99, "interface_dipole_eV": 2.14}, "standard_errors": {}, "definitions": {"electron_barrier_eV": "The substrate's conduction edge less the Fermi level.", "hole_barrier_eV": "The Fermi level less the substrate's valence edge.", "work_of_separation_J_per_m2": "The energy to part the interface into two relaxed slabs, with the film still strained.", "shortest_distance_across_A": "The shortest distance between an atom of the substrate and one of the film.", "interface_dipole_eV": "How far joining raises the film's levels against the substrate's, from where a common vacuum level puts them."}, "search": ["the learned potential PET-MAD, with D3's dispersion, relaxed 32 placings of 2 pairs of endings, and has a work of separation of 2.00 J/m² for this one", "Ca₃VN₃ ends, before relaxing and in one cell of its face, in Ca₂N₂, Ca₂V₂N₂ at 1.8 Å", "Mo₃Ga ends, before relaxing and in one cell of its face, in Mo, Mo₂Ga at 1.2 Å, Mo at 2.5 Å"], "other_endings": ["in the same DFT with Mo₃Ga ending in Mo₂Ga, Mo at 1.2 Å, Mo₂Ga at 2.5 Å, which ranks 0.28 J/m² behind: electron barrier 1.25 eV, hole barrier 0.66 eV, dipole +2.57 eV and work of separation 1.57 J/m², with a bare work function of 4.62 eV for Mo₃Ga and Ga–N nearest across (its joined cell's furthest atom, of Ca, moved 0.96 Å)"], "bonding": "shortest distance across 1.99 Å (Mo–N, the film's atom first); contacts within 1.17 times their covalent radii and 0.7 Å of both atoms' shortest: Mo–N 7.7 per nm² at 1.99–2.32 Å, Mo–Ca 3.8 per nm² at 2.81–3.53 Å, Mo–V 1.9 per nm² at 2.85 Å, Ga–Ca 5.8 per nm² at 3.03–3.38 Å", "structure": {"cell_A": [[5.046, 0.0, 0.0], [0.0, 10.317, 0.0], [0.0, 0.0, 50.4]], "symbols": "Ca Ca N N Ca Ca V V N N N N Ca Ca Ca Ca N N Ca Ca V V N N N N Ca Ca Ca Ca N N Ca Ca V V N N N N Ca Ca Ca Ca N N Ca Ca V V N N N N Ca Ca Ca Ca N N Ca Ca V V N N N N Ca Ca Ca Ca N N Ca Ca V V N N N N Ca Ca Mo Mo Ga Mo Mo Mo Ga Mo Mo Mo Ga Mo Mo Mo Ga Mo Mo Mo Ga Mo Mo Mo Ga Mo Mo Mo Ga Mo Mo Mo Ga Mo Mo Mo Ga Mo Mo Mo Ga Mo", "substrate_atoms": 84, "positions_from_the_learned_potential_A": [[3.78, 1.05, 6.82], [1.25, 9.26, 6.82], [3.77, 9.15, 7.11], [1.25, 1.17, 7.1], [1.26, 6.21, 8.72], [3.78, 4.1, 8.73], [1.26, 2.07, 8.64], [3.78, 8.24, 8.64], [1.25, 3.87, 8.73], [3.77, 6.44, 8.72], [1.26, 1.3, 10.28], [3.78, 9.01, 10.28], [1.26, 9.14, 10.44], [3.78, 1.16, 10.44], [3.78, 6.37, 11.09], [1.26, 3.95, 11.09], [3.78, 3.89, 11.23], [1.25, 6.43, 11.23], [1.26, 1.12, 12.86], [3.78, 9.2, 12.86], [1.26, 7.19, 12.86], [3.78, 3.12, 12.86], [1.26, 9.01, 12.86], [3.78, 1.31, 12.86], [1.26, 6.44, 14.5], [3.78, 3.88, 14.5], [1.26, 3.97, 14.67], [3.78, 6.35, 14.67], [3.78, 1.19, 15.29], [1.26, 9.12, 15.29], [3.78, 9.03, 15.46], [1.26, 1.28, 15.46], [1.26, 6.28, 17.11], [3.78, 4.04, 17.11], [1.26, 2.03, 17.11], [3.78, 8.28, 17.11], [1.26, 3.85, 17.11], [3.78, 6.47, 17.11], [1.26, 1.28, 18.75], [3.78, 9.03, 18.75], [1.26, 9.12, 18.92], [3.78, 1.19, 18.92], [3.78, 6.35, 19.54], [1.26, 3.97, 19.54], [3.78, 3.88, 19.71], [1.26, 6.44, 19.71], [1.26, 1.12, 21.35], [3.78, 9.2, 21.35], [1.26, 7.19, 21.35], [3.78, 3.12, 21.35], [1.26, 9.01, 21.35], [3.78, 1.31, 21.35], [1.26, 6.44, 23.0], [3.78, 3.88, 23.0], [1.26, 3.97, 23.17], [3.78, 6.35, 23.17], [3.78, 1.19, 23.79], [1.26, 9.12, 23.79], [3.78, 9.03, 23.96], [1.26, 1.28, 23.96], [1.26, 6.28, 25.6], [3.78, 4.04, 25.6], [1.26, 2.03, 25.6], [3.78, 8.28, 25.6], [1.26, 3.85, 25.6], [3.78, 6.47, 25.6], [1.27, 1.24, 27.22], [3.8, 8.99, 27.22], [1.29, 9.12, 27.58], [3.8, 1.06, 27.36], [3.77, 6.51, 28.08], [1.22, 4.03, 27.95], [3.75, 3.97, 28.05], [1.24, 6.56, 28.39], [1.31, 1.16, 29.9], [3.95, 9.64, 30.7], [1.23, 7.33, 30.03], [3.66, 3.14, 29.62], [1.41, 9.1, 30.26], [3.82, 1.37, 29.65], [1.18, 6.64, 31.75], [3.35, 4.01, 31.15], [0.81, 4.35, 31.28], [3.61, 6.33, 31.55], [3.51, 5.8, 43.25], [0.88, 5.81, 43.24], [4.72, 3.23, 43.58], [2.2, 3.23, 42.41], [4.73, 4.51, 41.11], [4.72, 1.95, 41.11], [2.2, 5.81, 41.02], [2.2, 3.23, 39.94], [3.47, 5.81, 38.69], [0.93, 5.81, 38.69], [4.73, 3.23, 38.69], [2.23, 3.22, 37.48], [4.73, 4.5, 36.3], [4.72, 1.91, 36.29], [2.11, 5.82, 36.32], [2.34, 3.2, 34.99], [3.7, 5.63, 34.27], [1.06, 6.12, 33.76], [4.98, 3.16, 33.89], [2.71, 2.72, 32.61], [3.51, 0.65, 43.25], [0.88, 0.66, 43.24], [4.72, 8.39, 43.58], [2.2, 8.39, 42.41], [4.73, 9.67, 41.11], [4.72, 7.11, 41.11], [2.2, 0.65, 41.02], [2.2, 8.39, 39.94], [3.47, 0.65, 38.69], [0.93, 0.65, 38.69], [4.73, 8.39, 38.69], [2.19, 8.4, 37.45], [4.71, 9.68, 36.26], [4.68, 7.13, 36.28], [2.17, 0.65, 36.27], [2.07, 8.4, 34.99], [3.43, 0.68, 33.91], [0.93, 0.56, 33.81], [4.45, 8.44, 33.76], [1.66, 8.7, 32.46]], "relaxed_positions_A": [[3.78, 1.05, 6.82], [1.25, 9.26, 6.82], [3.77, 9.15, 7.11], [1.25, 1.17, 7.1], [1.26, 6.21, 8.72], [3.78, 4.1, 8.73], [1.26, 2.07, 8.64], [3.78, 8.24, 8.64], [1.25, 3.87, 8.73], [3.77, 6.44, 8.72], [1.26, 1.3, 10.28], [3.78, 9.01, 10.28], [1.26, 9.14, 10.44], [3.78, 1.16, 10.44], [3.78, 6.37, 11.09], [1.26, 3.95, 11.09], [3.78, 3.89, 11.23], [1.25, 6.43, 11.23], [1.26, 1.12, 12.86], [3.78, 9.2, 12.86], [1.26, 7.19, 12.86], [3.78, 3.12, 12.86], [1.26, 9.01, 12.86], [3.78, 1.31, 12.86], [1.26, 6.44, 14.5], [3.78, 3.88, 14.5], [1.26, 3.97, 14.67], [3.78, 6.35, 14.67], [3.78, 1.19, 15.29], [1.26, 9.12, 15.29], [3.78, 9.03, 15.46], [1.26, 1.28, 15.46], [1.26, 6.28, 17.11], [3.78, 4.04, 17.11], [1.26, 2.03, 17.11], [3.78, 8.28, 17.11], [1.26, 3.85, 17.11], [3.78, 6.47, 17.11], [1.26, 1.28, 18.75], [3.78, 9.03, 18.75], [1.26, 9.12, 18.92], [3.78, 1.19, 18.92], [3.78, 6.35, 19.54], [1.26, 3.97, 19.54], [3.78, 3.88, 19.71], [1.26, 6.44, 19.71], [1.26, 1.12, 21.35], [3.78, 9.2, 21.35], [1.26, 7.19, 21.35], [3.78, 3.12, 21.35], [1.26, 9.01, 21.35], [3.78, 1.31, 21.35], [1.26, 6.44, 23.0], [3.78, 3.88, 23.0], [1.26, 3.97, 23.17], [3.78, 6.35, 23.17], [3.78, 1.19, 23.79], [1.26, 9.12, 23.79], [3.78, 9.03, 23.96], [1.26, 1.28, 23.96], [1.26, 6.28, 25.6], [3.78, 4.04, 25.6], [1.26, 2.03, 25.6], [3.78, 8.28, 25.6], [1.26, 3.85, 25.6], [3.78, 6.47, 25.6], [1.28, 1.25, 27.23], [3.8, 8.99, 27.23], [1.29, 9.12, 27.59], [3.81, 1.05, 27.36], [3.77, 6.55, 28.11], [1.22, 4.0, 27.97], [3.76, 3.98, 28.08], [1.25, 6.6, 28.49], [1.32, 1.17, 29.94], [3.94, 9.68, 30.79], [1.22, 7.37, 30.13], [3.66, 3.14, 29.64], [1.48, 9.14, 30.38], [3.88, 1.39, 29.67], [1.17, 6.66, 31.82], [3.35, 4.03, 31.19], [0.81, 4.37, 31.32], [3.62, 6.34, 31.62], [3.55, 5.87, 43.39], [0.92, 5.88, 43.39], [4.76, 3.29, 43.72], [2.24, 3.29, 42.55], [4.77, 4.58, 41.25], [4.77, 2.01, 41.25], [2.24, 5.87, 41.16], [2.24, 3.29, 40.08], [3.51, 5.87, 38.83], [0.97, 5.87, 38.83], [4.77, 3.29, 38.83], [2.27, 3.25, 37.63], [4.77, 4.56, 36.45], [4.76, 1.97, 36.43], [2.15, 5.9, 36.47], [2.38, 3.3, 35.21], [3.73, 5.72, 34.37], [1.06, 6.07, 33.89], [5.07, 3.24, 34.02], [2.8, 2.99, 32.81], [3.55, 0.71, 43.39], [0.92, 0.72, 43.39], [4.76, 8.45, 43.72], [2.24, 8.45, 42.55], [4.77, 9.74, 41.25], [4.77, 7.17, 41.25], [2.24, 0.71, 41.16], [2.24, 8.45, 40.08], [3.51, 0.71, 38.83], [0.97, 0.71, 38.83], [4.77, 8.45, 38.83], [2.24, 8.48, 37.59], [4.75, 9.73, 36.39], [4.72, 7.18, 36.42], [2.22, 0.71, 36.39], [2.09, 8.46, 35.14], [3.49, 0.78, 34.0], [1.01, 0.62, 33.93], [4.46, 8.49, 33.91], [1.73, 8.63, 32.63]], "largest_force_eV_per_A": 0.063}, "run_times": ["structure search with the learned potential PET-MAD and D3 (124 atoms): 195 s on 16 vCPUs (Intel Xeon).", "r²SCAN+rVV10 potentials and edges of a bulk crystal in our DFT code (14 atoms): 5 s on 16 vCPUs (AMD EPYC).", "HSE06 band edges of a bulk crystal in our DFT code (14 atoms): 10 s on 16 vCPUs (AMD EPYC).", "r²SCAN+rVV10 relaxation of a slab in our DFT code, 5 runs (40 to 124 atoms): 92 to 3,528 s each on 16 vCPUs (AMD EPYC, Intel Xeon).", "r²SCAN+rVV10 single point of a slab in our DFT code, 5 runs (40 to 124 atoms): 64 to 721 s each on 16 vCPUs (AMD EPYC, Intel Xeon)."]}